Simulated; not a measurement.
{"material": "Pm-3m ErMg(111) on P6₃/m AcBr₃(10-10)", "family": "metals on semiconductors and insulators", "design": {"substrate": "AcBr3", "film": "ErMg", "fit": 1}, "method": "One abrupt interface between two stoichiometric slabs in vacuum, at 0 K, with the film strained to the substrate. Indices are on the axes of each space group's standard setting. Each crystal was relaxed beforehand in r²SCAN+rVV10 in VASP. The learned potential PET-MAD ranked its faces and endings, and with D3 chose the arrangement, and but for magnetic metals and some other magnets set the film's thinning and inner displacements and each slab's far face, which DFT holds as they are. r²SCAN+rVV10 in our DFT code (PAW, 480 eV, dipole correction) relaxed up to 6 Å on each side of the interface, and the same atoms of each slab alone, for up to three pairs of endings. The values are those of the pair with the highest work of separation less the cost of its two cuts, which is the potential's less what the bare slabs gain in DFT. Band edges are those of the unstrained bulk crystals in HSE06, plus any spin–orbit shift from r²SCAN in VASP, lined up by the atoms' potentials in each slab's middle, and followed to the interface along any field there.", "check_against_measurements": {"summary": "The barriers were compared with published measurements on 249 pairs, whatever face was measured and with a pair's two barriers related by its measured gap, and were 0.45 eV off for electrons and 0.53 for holes (root mean square), with the largest misses on wide gaps. Their differences between two substrates under one metal beat predicting none, though for electrons only narrowly without the gaps of over 5 eV, but those between two metals on one substrate didn't: they were 0.44 eV off against 0.38, though 70% of those measured at 0.2 eV or more had the right sign. The works were compared with those of 62 pairs, mostly from liquid drops on ceramics or glass and then raised by 28% (the median by which the solid metals' calculated surface energies exceed their liquids' measured surface tensions), and were 0.76 J/m² too high on average, most of all on nitrides, SiC and diamond, and their differences were worse than predicting none (1.04 against 0.54 J/m²). The dipole is unchecked. Where two metals' barriers were calculated to differ by 0.65 eV or more, the measured difference was typically a third of that, so a ranking of metals is the calculation's, and may not hold in real contacts. The 25 electron barriers that were calculated at 0.6 eV or less, with 1.5 eV or more for holes, were 0.5 eV too low on average. About a fifth of the library was added after this comparison: most of its magnets, ordered alloys and semimetals, every crystal of over 24 atoms, and those with Pr, Nd or a noble gas. Eleven electron barriers with those metals, seven of them Cr's, were then 0.77 eV off, or 0.43 without Cr on BN, which was 2.2 eV too low. Three more were stopped unfinished.", "properties": {"electron barrier": {"bar": "missed, with an error in a change of substrate of 0.63 eV, against a bar of 0.40 and 1.31 for predicting no change", "least_change_taken_as_resolved": "0.65 eV"}, "hole barrier": {"bar": "missed, with an error in a change of substrate of 0.80 eV, against a bar of 0.40 and 1.71 for predicting no change", "least_change_taken_as_resolved": "0.8 eV"}}, "failed": {"a barrier's change between two metals on one substrate": "an error of 0.44 eV, against a bar of 0.40 and 0.38 for predicting no change", "work of separation": "an error in a change of 1.04 J/m², against a bar of 0.45 and 0.54 for predicting no change"}}, "known_limit": "Against measurements of liquid metals on crystals with a gap, this method's works of separation did worse than predicting no change. They are those of ideal, clean faces, and can be many times the measured ones, above all on diamond, SiC and nitrides. Where our DFT code holds a lanthanide's 4f shell in the core, it uses pslibrary's PAW files with an added f projector. That projector was set by agreement with VASP, so a repeat in VASP isn't wholly independent.", "warnings": ["The 4f electrons of Er are held in the core, as for a trivalent atom, by pslibrary's PAW files with an added f projector that was set by agreement with VASP.", "Nothing tests how far the two crystals would react in time, or whether this interface could be grown. Other faces, endings or oxygen contents can give very different values."], "caution": "Some of these results are doubtful; see the notes after them.", "substrate": {"formula": "AcBr3", "space_group": "P6_3/m", "lattice_lengths_A": [8.083, 8.083, 4.706], "face": "(10-10)", "cells_in_the_ending": 1, "outer_planes_before_relaxing": "Br, AcBr at 1.6 Å, Br at 2.1 Å", "on_the_relaxed_bare_face": "each element's outermost atom lies at a depth of 0.0 Å for Br and 1.8 Å for Ac", "hse06_gap_eV": 4.93, "r2scan_rvv10_gap_without_spin_orbit_coupling_eV": 4.54, "spin_orbit_coupling_included": true, "bare_ionisation_energy_eV": 7.75, "bare_electron_affinity_eV": 2.82}, "film": {"formula": "ErMg", "space_group": "Pm-3m", "lattice_lengths_A": [3.749, 3.749, 3.749], "face": "(111)", "cells_in_the_ending": 1, "outer_planes_before_relaxing": "Er, Mg at 1.1 Å, Er at 2.2 Å", "on_the_relaxed_bare_face": "each element's outermost atom lies at a depth of 0.0 Å for Er and 0.9 Å for Mg", "note": "The lattice lengths are the unstrained crystal's, and the bare levels the strained film's.", "bare_work_function_eV": 2.92}, "fit": "3 cells of ErMg(111) on 2 of AcBr₃(10-10), with [11-2] along [1-213], in 76.1 Å² and 84 atoms; the film is strained by +2.5% and +1.7% in the plane and −0.4% along its normal", "values": {"electron_barrier_eV": 0.44, "hole_barrier_eV": 4.49, "work_of_separation_J_per_m2": 0.54, "shortest_distance_across_A": 2.83, "interface_dipole_eV": -0.34}, "standard_errors": {}, "definitions": {"electron_barrier_eV": "The substrate's conduction edge less the Fermi level.", "hole_barrier_eV": "The Fermi level less the substrate's valence edge.", "work_of_separation_J_per_m2": "The energy to part the interface into two relaxed slabs, with the film still strained.", "shortest_distance_across_A": "The shortest distance between an atom of the substrate and one of the film.", "interface_dipole_eV": "How far joining raises the film's levels against the substrate's, from where a common vacuum level puts them."}, "search": ["the learned potential PET-MAD, with D3's dispersion, relaxed 32 placings of 2 pairs of endings, and has a work of separation of 0.94 J/m² for this one", "AcBr₃ ends, before relaxing and in one cell of its face, in Br, AcBr at 1.6 Å, Br at 2.1 Å", "ErMg ends, before relaxing and in one cell of its face, in Er, Mg at 1.1 Å, Er at 2.2 Å", "the potential has no spin, and was given Y in place of Er"], "other_endings": ["in the same DFT with ErMg ending in Mg, Er at 1.1 Å, Mg at 2.2 Å, which ranks 0.11 J/m² behind: electron barrier 0.55 eV, hole barrier 4.37 eV, dipole +0.09 eV and work of separation 0.43 J/m², with a bare work function of 3.46 eV for ErMg and Mg–Br nearest across (its joined cell's furthest atom, of Mg, moved 0.45 Å)"], "bonding": "shortest distance across 2.83 Å (Er–Br, the film's atom first); contacts within 1.17 times their covalent radii and 0.7 Å of both atoms' shortest: Er–Br 10.5 per nm² at 2.83–3.17 Å, Er–Ac 1.3 per nm² at 3.69 Å, Mg–Ac 1.3 per nm² at 3.72 Å", "structure": {"cell_A": [[4.706, 8.083, 0.0], [-4.706, 8.083, 0.0], [0.0, 0.0, 46.08]], "symbols": "Br Br Ac Br Br Ac Br Br Br Br Ac Br Br Ac Br Br Br Br Ac Br Br Ac Br Br Br Br Ac Br Br Ac Br Br Br Br Ac Br Br Ac Br Br Br Br Ac Br Br Ac Br Br Mg Er Mg Er Mg Er Mg Er Mg Er Mg Er Mg Er Mg Er Mg Er Mg Er Mg Er Mg Er Mg Er Mg Er Mg Er Mg Er Mg Er Mg Er", "substrate_atoms": 48, "positions_from_the_learned_potential_A": [[-1.18, 13.21, 6.83], [-1.18, 9.98, 8.26], [1.18, 4.11, 8.67], [1.17, 7.28, 8.88], [-1.17, 12.96, 10.67], [3.52, 8.09, 10.86], [1.18, 2.16, 11.19], [1.18, 6.78, 12.58], [-1.18, 9.38, 13.78], [-1.18, 14.02, 15.25], [-3.53, 8.08, 15.51], [1.18, 3.19, 15.85], [-1.18, 8.93, 17.5], [-1.18, 12.12, 17.84], [1.18, 6.19, 18.1], [1.18, 2.74, 19.58], [-1.18, 13.42, 20.78], [-1.15, 9.95, 22.32], [1.21, 4.0, 22.38], [1.1, 7.1, 23.02], [-0.95, 12.95, 24.6], [3.47, 8.13, 24.81], [1.24, 2.2, 25.03], [1.42, 6.41, 26.67], [-1.18, 5.13, 6.83], [3.53, 9.98, 8.26], [1.18, 12.19, 8.67], [-3.53, 7.28, 8.88], [-1.17, 4.88, 10.67], [-1.18, 8.09, 10.86], [1.18, 10.24, 11.19], [-3.53, 6.78, 12.58], [3.53, 9.38, 13.78], [-1.18, 5.93, 15.25], [1.18, 8.08, 15.51], [1.18, 11.27, 15.85], [3.53, 8.93, 17.5], [-1.18, 4.04, 17.84], [-3.53, 6.19, 18.1], [1.18, 10.83, 19.58], [-1.18, 5.34, 20.78], [3.48, 9.97, 22.26], [1.16, 12.16, 22.35], [-3.52, 7.24, 22.91], [-1.22, 4.7, 24.6], [-1.28, 7.91, 24.98], [1.05, 10.13, 25.08], [-3.78, 7.26, 26.8], [-2.47, 8.88, 39.25], [3.82, 8.88, 38.21], [0.69, 3.5, 37.46], [-2.44, 8.88, 36.21], [3.84, 8.88, 35.05], [0.7, 3.5, 34.02], [-2.43, 8.88, 32.94], [3.87, 8.85, 31.78], [0.78, 3.5, 30.64], [-2.39, 8.93, 29.49], [3.86, 8.97, 28.63], [0.38, 3.63, 27.38], [2.24, 11.58, 39.25], [-0.89, 11.58, 38.21], [0.69, 14.27, 37.46], [2.26, 11.58, 36.21], [-0.87, 11.58, 35.05], [0.7, 14.27, 34.02], [2.27, 11.58, 32.94], [-0.87, 11.59, 31.85], [0.7, 14.26, 30.46], [2.32, 11.54, 29.72], [-0.93, 11.64, 28.7], [1.4, 12.55, 26.73], [2.24, 6.19, 39.25], [-0.89, 6.19, 38.21], [0.69, 8.88, 37.46], [2.26, 6.19, 36.21], [-0.87, 6.19, 35.05], [0.7, 8.88, 34.02], [2.27, 6.19, 32.94], [-0.88, 6.19, 31.82], [0.67, 8.88, 30.89], [2.2, 6.24, 29.66], [-1.05, 6.19, 28.66], [0.79, 9.1, 27.84]], "relaxed_positions_A": [[-1.18, 13.21, 6.83], [-1.18, 9.98, 8.26], [1.18, 4.11, 8.67], [1.17, 7.28, 8.88], [-1.17, 12.96, 10.67], [3.52, 8.09, 10.86], [1.18, 2.16, 11.19], [1.18, 6.78, 12.58], [-1.18, 9.38, 13.78], [-1.18, 14.02, 15.25], [-3.53, 8.08, 15.51], [1.18, 3.19, 15.85], [-1.18, 8.93, 17.5], [-1.18, 12.12, 17.84], [1.18, 6.19, 18.1], [1.18, 2.74, 19.58], [-1.18, 13.42, 20.78], [-1.18, 9.98, 22.26], [1.22, 3.97, 22.49], [1.02, 7.08, 23.1], [-1.07, 12.93, 24.51], [3.46, 8.11, 24.82], [1.23, 2.18, 25.13], [1.5, 6.46, 26.78], [-1.18, 5.13, 6.83], [3.53, 9.98, 8.26], [1.18, 12.19, 8.67], [-3.53, 7.28, 8.88], [-1.17, 4.88, 10.67], [-1.18, 8.09, 10.86], [1.18, 10.24, 11.19], [-3.53, 6.78, 12.58], [3.53, 9.38, 13.78], [-1.18, 5.93, 15.25], [1.18, 8.08, 15.51], [1.18, 11.27, 15.85], [3.53, 8.93, 17.5], [-1.18, 4.04, 17.84], [-3.53, 6.19, 18.1], [1.18, 10.83, 19.58], [-1.18, 5.34, 20.78], [3.5, 9.94, 22.23], [1.13, 12.11, 22.43], [-3.48, 7.19, 23.01], [-1.28, 4.65, 24.58], [-1.3, 7.78, 25.37], [1.0, 10.08, 25.14], [-3.93, 7.06, 26.83], [-2.41, 8.88, 39.31], [3.87, 8.88, 38.28], [0.75, 3.49, 37.52], [-2.39, 8.88, 36.28], [3.89, 8.88, 35.11], [0.76, 3.49, 34.08], [-2.38, 8.88, 33.0], [3.89, 8.84, 31.88], [0.81, 3.52, 30.84], [-2.29, 9.01, 29.69], [3.94, 8.94, 28.74], [0.46, 3.6, 27.64], [2.29, 11.58, 39.31], [-0.83, 11.58, 38.28], [0.75, 14.27, 37.52], [2.32, 11.58, 36.28], [-0.81, 11.58, 35.11], [0.76, 14.27, 34.08], [2.33, 11.58, 33.0], [-0.81, 11.6, 31.96], [0.77, 14.28, 30.62], [2.4, 11.53, 29.9], [-0.85, 11.68, 28.78], [1.63, 12.45, 26.9], [2.29, 6.19, 39.31], [-0.83, 6.19, 38.28], [0.75, 8.88, 37.52], [2.32, 6.19, 36.28], [-0.81, 6.19, 35.11], [0.76, 8.88, 34.08], [2.33, 6.19, 33.0], [-0.79, 6.21, 31.92], [0.73, 8.9, 31.01], [2.2, 6.24, 29.82], [-1.04, 6.24, 28.75], [0.89, 9.17, 27.99]], "largest_force_eV_per_A": 0.07}, "notes_on_the_results": {"warnings": ["The joined cell has rearranged, moving an atom of Er in ErMg by 2.1 Å, and another search could end elsewhere.", "The crystals have begun to react or mix, and the values include that. These atoms have lost at least half of their shortest bonds to their own crystal, and are bonded to the other: 1 Er of ErMg (from Mg to Br)."]}, "run_times": ["structure search with the learned potential PET-MAD and D3 (84 atoms): 152 s on 16 vCPUs (AMD EPYC).", "r²SCAN+rVV10 potentials and edges of a bulk crystal in our DFT code (8 atoms): 7 s on 16 vCPUs (Intel Xeon).", "HSE06 band edges of a bulk crystal in our DFT code (8 atoms): 58 s on 16 vCPUs (AMD EPYC).", "r²SCAN+rVV10 relaxation of a slab in our DFT code, 3 runs (48 to 84 atoms): 132 to 3,129 s each on 16 vCPUs (AMD EPYC, Intel Xeon).", "r²SCAN+rVV10 single point of a slab in our DFT code, 3 runs (48 to 84 atoms): 128 to 2,930 s each on 16 vCPUs (AMD EPYC, Intel Xeon).", "r²SCAN+rVV10 relaxation of a slab in our DFT code, 2 runs (36 atoms): 83 to 96 s each on 16 vCPUs (Intel Xeon).", "r²SCAN+rVV10 single point of a slab in our DFT code, 2 runs (36 atoms): 49 to 97 s each on 16 vCPUs (Intel Xeon)."]}